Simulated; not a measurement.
{"property": "nucleation of a metal on a surface: a small cluster, flat against heaped", "metal": "Cu", "atoms": 2, "substrate": "β-Si₃N₄(10-10) with 4.5 NH₂ and 4.5 NH per nm²", "series": ["Cu clusters on β-Si₃N₄(10-10) with 4.5 NH₂ and 4.5 NH per nm², by the number of atoms", "Clusters of 2 atoms on β-Si₃N₄(10-10) with 4.5 NH₂ and 4.5 NH per nm², by the metal", "Clusters of 2 Cu atoms, by the substrate"], "slab": "The slab was cut from the bulk crystal, with six planes of Si. Its lowest layers are held at the bulk's places, and their cut bonds are capped with H. Its top was annealed with the learned potential PET-MAD-S 1.6, and r²SCAN+rVV10 then chose among several forms. Its cell has 120 atoms.", "method": "Plane-wave PAW DFT, with a dipole correction, a 2×2 k-mesh and 0.03 eV of Gaussian smearing, from which the energies are extrapolated to none. r²SCAN+rVV10 (cutoff 510 eV) chose the structures. PBEsol (510 eV) and rev-vdW-DF2 (510 eV) relaxed those again wherever they give a value, with no wider search. All are on r²SCAN+rVV10's lattice. HSE06+D3(BJ) (510 eV) gives single points on r²SCAN+rVV10's structures. In the DFT code each final energy had a search for lower electronic states with collinear spins, which doesn't try every magnetic order. There is no spin–orbit, zero-point or thermal term, and no vibrations were calculated. The free atom is in each method's lowest state, which needn't be the real atom's.", "search": "The learned potentials PET-MAD-S v1.6.0 and PET-OMat-S v1.0.0 (with D3) and a third one relaxed 350 random, grown and altered starts, and any that split or came within 4.3 Å of its periodic image was dropped. r²SCAN+rVV10 at 450 eV on a 1×1 k-mesh shifted off Γ began to relax 16 of their low structures, and went on with 8, of which 3 had the full settings. A potential also chose some of the relaxations' steps, but every structure here ends on DFT's own forces (at most 0.06 eV/Å, or 0.08 in the other relaxed methods).", "definitions": "A cluster is heaped if an atom sits on top of others, or stands over 1.2 Å above one and clearly further from the slab, so an upright one counts. Any other is called flat, and can be tilted, puckered or even three-dimensional. Either may be a saddle. One under which a bond of the slab has parted counts apart, as reacted. Reactions, alloying and defects weren't searched for. But for their difference, the energies are of the lower of flat and heaped, and a positive binding is a gain.", "known_errors": "This method missed our own marks against measurements. In r²SCAN+rVV10, dimers' binding on metals had a median error of 47% (0.09 eV; always guessing the measured median gives 34%), too strong in 6 of 14, with the right sign in 10 of 11 changes over 0.1 eV. Lone atoms' binding, nearly all on metals, had a median error of 26% (0.53 eV; always guessing the measured median gives 15%), too strong in 21 of 26, with the right sign in 48 of 62 changes over 0.1 eV. Whether the flat cluster of six is the lower gave the observed wetting in 50 of 59 pairs, and wrongly said 'wets' in 9 and 'does not wet' in 0, while guessing that metals alone are wetted gets 50. No nitride, silica or passivated face was among these. A search of twice the effort from another seed, on 25 random pairs of this sort, ended over 0.1 eV lower for 8 of 129 structures and as much higher for 1 (by at most 1.2 eV, or 11% of that one's binding against free atoms). It found 6 forms that the first hadn't, and missed 3. With a denser mesh (and a metal one layer thicker) or a wider sheet, the binding per atom of 12 clusters of four against free atoms moved by at most 0.09 eV (2%). Heaped less flat moved by at most 0.11 eV (10% of its mean size), but for one case whose new search missed the lowest heap, by 2.0 eV.", "doubts": ["Some of these results are doubtful; see the notes after them."], "energies_eV": {"heaped less flat, for the whole cluster (positive if flat is lower)": {"r²SCAN+rVV10": 0.22, "PBEsol": 0.22, "rev-vdW-DF2": 0.19, "HSE06+D3(BJ)": 0.08}, "binding per atom, against lone adatoms": {"r²SCAN+rVV10": 0.97, "PBEsol": 1.09, "rev-vdW-DF2": 1.0, "HSE06+D3(BJ)": 0.93}, "binding of the last atom, against a lone adatom": {"r²SCAN+rVV10": 1.95, "PBEsol": 2.19, "rev-vdW-DF2": 1.99, "HSE06+D3(BJ)": 1.87}, "energy per atom over the bulk metal": {"r²SCAN+rVV10": 1.89, "PBEsol": 1.84, "rev-vdW-DF2": 1.58}, "binding per atom, against free atoms": {"r²SCAN+rVV10": 2.24, "PBEsol": 2.23, "rev-vdW-DF2": 2.02, "HSE06+D3(BJ)": 1.92}}, "agreement_on_the_sign": {"heaped less flat, for the whole cluster (positive if flat is lower)": "all 4 methods agree", "binding per atom, against lone adatoms": "all 4 methods agree"}, "structures_in_r²SCAN+rVV10": {"surface_cell_ang": [[11.56, 0.0], [-1.57, 11.45]], "flat": {"shape": "a line", "raised_atoms": 0, "distances_between_neighbours_ang": [2.35], "each_atom's_nearest_in_the_slab_ang": ["N 2.11, H 2.26, H 2.27", "N 2.18, H 2.45, H 2.48"], "heights_over_the_clean_slab's_highest_atom_but_H_ang": [0.36, 0.34], "largest_move_of_a_slab_atom_but_H_ang": 0.71, "bader_charge_e": -0.03, "atoms'_Hirshfeld_moments_muB": [0.0, 0.0], "moment_of_the_cell_muB": 0.0, "highest_filled_and_lowest_empty_level_on_the_mesh_from_the_vacuum_eV": [-3.89, -1.16], "binding_within_the_cluster_lifted_off_and_frozen_eV": 2.15, "binding_of_that_frozen_cluster_to_the_slab_eV": 2.34, "distance_to_its_periodic_image_ang": 10.1, "atoms_from_its_middle_ang": ["Cu -0.79 -0.87 0.01", "Cu 0.79 0.87 -0.01"], "nearest_slab_atoms_ang": ["N -2.18 -2.42 -0.31", "N 2.15 2.55 -0.34", "H -1.03 0.62 -1.68", "H 0.76 -0.95 -1.65", "H 1.52 3.28 0.01", "H -1.77 -3.27 0.09", "H -3.06 -2.21 0.14", "H 2.98 2.53 0.25", "H 3.62 0.42 -0.03", "N 1.46 1.81 -2.86", "Si -2.42 -2.67 -2.05", "N 0.97 -0.98 -2.66", "N -1.24 0.94 -2.64", "H -4.08 -0.44 0.14", "Si 2.48 2.94 -2.05"]}, "heaped": {"shape": "a line", "raised_atoms": 1, "distances_between_neighbours_ang": [2.23], "each_atom's_nearest_in_the_slab_ang": ["N 2.06, N 2.09", "H 2.86, H 3.00"], "heights_over_the_clean_slab's_highest_atom_but_H_ang": [-0.77, 1.44], "largest_move_of_a_slab_atom_but_H_ang": 0.3, "bader_charge_e": -0.09, "atoms'_Hirshfeld_moments_muB": [0.0, 0.0], "moment_of_the_cell_muB": 0.0, "highest_filled_and_lowest_empty_level_on_the_mesh_from_the_vacuum_eV": [-3.63, -1.29], "binding_within_the_cluster_lifted_off_and_frozen_eV": 2.25, "binding_of_that_frozen_cluster_to_the_slab_eV": 2.01, "distance_to_its_periodic_image_ang": 11.5, "atoms_from_its_middle_ang": ["Cu -0.11 0.05 -1.11", "Cu 0.11 -0.05 1.11"], "nearest_slab_atoms_ang": ["N -1.16 1.07 -2.56", "N 1.06 -0.87 -2.57", "H 1.63 -1.46 -1.96", "H -1.84 1.58 -1.99", "H 1.69 2.01 -0.08", "H -1.69 -2.24 0.13", "N 1.53 1.92 -2.81", "Si -0.09 2.29 -3.24", "Si 2.10 0.35 -3.25", "Si -2.07 -0.02 -3.59", "Si 0.13 -1.94 -3.59", "N -2.97 -1.06 -2.56"]}}, "states_in_HSE06+D3(BJ)": {"flat": {"moment_of_the_cell_muB": 0.0, "highest_filled_and_lowest_empty_level_on_the_mesh_from_the_vacuum_eV": [-4.02, -1.02]}, "heaped": {"moment_of_the_cell_muB": 0.0, "highest_filled_and_lowest_empty_level_on_the_mesh_from_the_vacuum_eV": [-4.52, -1.18]}, "clean slab": {"band_edges_from_the_vacuum_on_a_2x2_mesh_through_Gamma_eV": [-5.44, -0.76]}, "D3's_part_of_heaped_less_flat_which_can_jump_with_coordination_eV": 0.01}, "lone_adatom": {"binding_against_the_free_atom_eV": {"r²SCAN+rVV10": 1.27, "PBEsol": 1.14, "rev-vdW-DF2": 1.03, "HSE06+D3(BJ)": 0.99}, "in_r²SCAN+rVV10": {"each_atom's_nearest_in_the_slab_ang": ["N 1.97"], "heights_over_the_clean_slab's_highest_atom_but_H_ang": [0.58], "largest_move_of_a_slab_atom_but_H_ang": 0.31, "bader_charge_e": -0.07, "atoms'_Hirshfeld_moments_muB": [0.7], "moment_of_the_cell_muB": 1.0, "highest_filled_and_lowest_empty_level_on_the_mesh_from_the_vacuum_eV": [-3.38, -1.89]}}, "free_atom's_unpaired_electrons": {"r²SCAN+rVV10": 1.0, "PBEsol": 1.0, "rev-vdW-DF2": 1.0, "HSE06+D3(BJ)": 1.0}, "bulk_metal_cohesive_energy_eV": {"r²SCAN+rVV10": 4.14, "PBEsol": 4.08, "rev-vdW-DF2": 3.6}, "clean_slab_in_r²SCAN+rVV10": {"band_edges_from_the_vacuum_on_a_2x2_mesh_through_Gamma_eV": [-4.8, -0.71]}, "notes_on_the_results": {"doubts": ["Under the lone adatom, a slab atom over 4.5 Å away moved by 1.2 Å, so its energy may include a change of the surface itself.", "Under the flat cluster, a slab atom over 4.5 Å away moved by 1.1 Å, so its energy may include a change of the surface itself.", "Under the heaped cluster, a slab atom over 4.5 Å away moved by 1.0 Å, so its energy may include a change of the surface itself.", "An atom of the heaped cluster lies 0.8 Å below the slab's highest atom but H, and so in the surface or a hollow of it."]}, "run_times": ["relaxations with a learned potential, and not DFT, 5 runs (121 to 122 atoms): 1 to 29 s each on one shared H100.", "search for a cluster's structures on the learned potential PET-MAD-S v1.6.0, 2 runs (121 to 122 atoms): 808 to 1,595 s each on 8 vCPUs (AMD EPYC).", "search for a cluster's structures on the learned potential PET-OMat-S v1.0.0, 2 runs (121 to 122 atoms): 390 to 1,287 s each on 8 vCPUs (AMD EPYC, Intel Xeon).", "r²SCAN+rVV10 points of a first look at a cluster, in the DFT code, 9 runs (121 to 122 atoms): 77 to 153 s each on 8 vCPUs (AMD EPYC).", "r²SCAN+rVV10 points of a first look at a cluster (first steps chosen on PET-MAD-S v1.6.0, corrected to them), in the DFT code, 6 runs (121 to 122 atoms): 91 to 216 s each on 8 vCPUs (AMD EPYC, Intel Xeon).", "r²SCAN+rVV10 points of a first look at a cluster (first steps chosen on PET-OMat-S v1.0.0, corrected to them), in the DFT code, 9 runs (121 to 122 atoms): 88 to 191 s each on 8 vCPUs (AMD EPYC, Intel Xeon).", "r²SCAN+rVV10 points that relax a cluster, in the DFT code, 4 runs (121 to 122 atoms): 68 to 108 s each on 8 vCPUs (AMD EPYC, Intel Xeon).", "r²SCAN+rVV10 points that relax a cluster (first steps chosen on PET-MAD-S v1.6.0, corrected to them), in the DFT code, 3 runs (122 atoms): 38 to 50 s each on 8 vCPUs (AMD EPYC, Intel Xeon).", "r²SCAN+rVV10 points that relax a cluster (first steps chosen on PET-OMat-S v1.0.0, corrected to them), in the DFT code, 5 runs (121 to 122 atoms): 35 to 118 s each on 8 vCPUs (AMD EPYC, Intel Xeon).", "r²SCAN+rVV10 points that relax a cluster, with the search for lower states (first steps chosen on PET-MAD-S v1.6.0, corrected to them), in the DFT code (122 atoms): 646 s on 16 vCPUs (Intel Xeon).", "r²SCAN+rVV10 points that relax a cluster, with the search for lower states (first steps chosen on PET-OMat-S v1.0.0, corrected to them), in the DFT code, 2 runs (122 atoms): 229 to 289 s each on 16 vCPUs (AMD EPYC, Intel Xeon).", "PBEsol points that relax a cluster, with the search for lower states (first steps chosen on PET-MAD-S v1.6.0, corrected to them), in the DFT code (122 atoms): 240 s on 16 vCPUs (Intel Xeon).", "rev-vdW-DF2 points that relax a cluster, with the search for lower states (first steps chosen on PET-MAD-S v1.6.0, corrected to them), in the DFT code (122 atoms): 134 s on 16 vCPUs (AMD EPYC).", "HSE06+D3(BJ) single point of a cluster on its slab, with the search for lower states, in the DFT code, 3 runs (121 to 122 atoms): 33 to 40 s each on one H200.", "r²SCAN+rVV10 single points of a cluster lifted off its slab, with the search for lower states, in the DFT code, 2 runs (2 atoms): 26 to 30 s each on 8 vCPUs (AMD EPYC).", "PBEsol points that relax a cluster, with the search for lower states (first steps chosen on PET-OMat-S v1.0.0, corrected to them), in the DFT code (122 atoms): 111 s on 16 vCPUs (AMD EPYC).", "rev-vdW-DF2 points that relax a cluster, with the search for lower states (first steps chosen on PET-OMat-S v1.0.0, corrected to them), in the DFT code (122 atoms): 121 s on 16 vCPUs (AMD EPYC).", "r²SCAN+rVV10 relaxation of a clean slab (120 atoms): 208 s on 16 vCPUs (Intel Xeon).", "test of whether clusters break a slab's bonds, on the learned potential PET-MAD-S v1.6.0 (124 atoms): 726 s on 4 vCPUs (AMD EPYC).", "test of whether clusters break a slab's bonds, on the learned potential PET-OMat-S v1.0.0 (124 atoms): 368 s on 4 vCPUs (AMD EPYC).", "drawing of a cluster's random starts, 14 runs (121 to 126 atoms): 1 to 5 s each on 4 vCPUs (AMD EPYC, Intel Xeon).", "r²SCAN+rVV10 points that relax a cluster, with the search for lower states, in the DFT code, 2 runs (121 atoms): 315 to 374 s each on 16 vCPUs (Intel Xeon).", "PBEsol relaxation of a clean slab, 2 runs (120 atoms): 81 to 234 s each on 16 vCPUs (Intel Xeon).", "PBEsol points that relax a cluster, with the search for lower states, in the DFT code (121 atoms): 421 s on 16 vCPUs (Intel Xeon).", "rev-vdW-DF2 relaxation of a clean slab, 2 runs (120 atoms): 147 to 148 s each on 16 vCPUs (AMD EPYC, Intel Xeon).", "rev-vdW-DF2 points that relax a cluster, with the search for lower states, in the DFT code (121 atoms): 398 s on 16 vCPUs (Intel Xeon).", "r²SCAN+rVV10 single point of a clean slab, with the search for lower states, in the DFT code (120 atoms): 169 s on 16 vCPUs (Intel Xeon).", "r²SCAN+rVV10 states of a free atom in the DFT code (1 atoms): 30 s on 8 vCPUs (AMD EPYC).", "r²SCAN+rVV10 relaxation of a bulk metal in the DFT code (1 atoms): 10 s on 8 vCPUs (AMD EPYC).", "r²SCAN+rVV10 single point of a clean slab, for its band edges, in the DFT code (120 atoms): 8 s on one H200.", "PBEsol single point of a clean slab, with the search for lower states, in the DFT code (120 atoms): 57 s on 16 vCPUs (AMD EPYC).", "PBEsol states of a free atom in the DFT code (1 atoms): 11 s on 8 vCPUs (AMD EPYC).", "PBEsol relaxation of a bulk metal in the DFT code (1 atoms): 8 s on 8 vCPUs (AMD EPYC).", "rev-vdW-DF2 single point of a clean slab, with the search for lower states, in the DFT code (120 atoms): 72 s on 16 vCPUs (AMD EPYC).", "rev-vdW-DF2 states of a free atom in the DFT code (1 atoms): 20 s on 8 vCPUs (AMD EPYC).", "rev-vdW-DF2 relaxation of a bulk metal in the DFT code (1 atoms): 8 s on 8 vCPUs (AMD EPYC).", "HSE06+D3(BJ) single point of a clean slab, with the search for lower states, in the DFT code (120 atoms): 41 s on one H200.", "HSE06+D3(BJ) states of a free atom in the DFT code (1 atoms): 29 s on 8 vCPUs (AMD EPYC).", "HSE06+D3(BJ) single point of a clean slab, for its band edges, in the DFT code (120 atoms): 10 s on one H200."]}